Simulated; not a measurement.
{"material": "Fm-3m TaN(100) on R-3m RbSmSe₂(10-14)", "family": "metals on semiconductors and insulators", "design": {"substrate": "RbSmSe2", "film": "TaN Fm-3m", "fit": 1}, "method": "One abrupt interface between two stoichiometric slabs in vacuum, at 0 K, with the film strained to the substrate. Indices are on the axes of each space group's standard setting. Each crystal was relaxed beforehand in r²SCAN+rVV10 in VASP. The learned potential PET-MAD ranked its faces and endings, and with D3 chose the arrangement, and but for magnetic metals and some other magnets set the film's thinning and inner displacements and each slab's far face, which DFT holds as they are. r²SCAN+rVV10 in our DFT code (PAW, 480 eV, dipole correction) relaxed up to 6 Å on each side of the interface, and the same atoms of each slab alone, for up to three pairs of endings. The values are those of the pair with the highest work of separation less the cost of its two cuts, which is the potential's less what the bare slabs gain in DFT. Band edges are those of the unstrained bulk crystals in HSE06, plus any spin–orbit shift from r²SCAN in VASP, lined up by the atoms' potentials in each slab's middle, and followed to the interface along any field there.", "check_against_measurements": {"summary": "The barriers were compared with published measurements on 249 pairs, whatever face was measured and with a pair's two barriers related by its measured gap, and were 0.45 eV off for electrons and 0.53 for holes (root mean square), with the largest misses on wide gaps. Their differences between two substrates under one metal beat predicting none, though for electrons only narrowly without the gaps of over 5 eV, but those between two metals on one substrate didn't: they were 0.44 eV off against 0.38, though 70% of those measured at 0.2 eV or more had the right sign. The works were compared with those of 62 pairs, mostly from liquid drops on ceramics or glass and then raised by 28% (the median by which the solid metals' calculated surface energies exceed their liquids' measured surface tensions), and were 0.76 J/m² too high on average, most of all on nitrides, SiC and diamond, and their differences were worse than predicting none (1.04 against 0.54 J/m²). The dipole is unchecked. Where two metals' barriers were calculated to differ by 0.65 eV or more, the measured difference was typically a third of that, so a ranking of metals is the calculation's, and may not hold in real contacts. The 25 electron barriers that were calculated at 0.6 eV or less, with 1.5 eV or more for holes, were 0.5 eV too low on average. About a fifth of the library was added after this comparison: most of its magnets, ordered alloys and semimetals, every crystal of over 24 atoms, and those with Pr, Nd or a noble gas. Eleven electron barriers with those metals, seven of them Cr's, were then 0.77 eV off, or 0.43 without Cr on BN, which was 2.2 eV too low. Three more were stopped unfinished.", "properties": {"electron barrier": {"bar": "missed, with an error in a change of substrate of 0.63 eV, against a bar of 0.40 and 1.31 for predicting no change", "least_change_taken_as_resolved": "0.65 eV"}, "hole barrier": {"bar": "missed, with an error in a change of substrate of 0.80 eV, against a bar of 0.40 and 1.71 for predicting no change", "least_change_taken_as_resolved": "0.8 eV"}}, "failed": {"a barrier's change between two metals on one substrate": "an error of 0.44 eV, against a bar of 0.40 and 0.38 for predicting no change", "work of separation": "an error in a change of 1.04 J/m², against a bar of 0.45 and 0.54 for predicting no change"}}, "known_limit": "Against measurements of liquid metals on crystals with a gap, this method's works of separation did worse than predicting no change. They are those of ideal, clean faces, and can be many times the measured ones, above all on diamond, SiC and nitrides. Where our DFT code holds a lanthanide's 4f shell in the core, it uses pslibrary's PAW files with an added f projector. That projector was set by agreement with VASP, so a repeat in VASP isn't wholly independent.", "warnings": ["The 4f electrons of Sm are held in the core, as for a trivalent atom, by pslibrary's PAW files with an added f projector that was set by agreement with VASP.", "Nothing tests whether the two crystals would react, or whether this interface could be grown. Other faces, endings or oxygen contents can give very different values."], "substrate": {"formula": "RbSmSe2", "space_group": "R-3m", "lattice_lengths_A": [4.289, 4.289, 23.726], "face": "(10-14)", "cells_in_the_ending": 1, "outer_planes_before_relaxing": "RbSmSe, Se at 0.4 Å", "hse06_gap_eV": 2.51, "r2scan_rvv10_gap_without_spin_orbit_coupling_eV": 2.19, "spin_orbit_coupling_included": true, "bare_ionisation_energy_eV": 4.91, "bare_electron_affinity_eV": 2.4}, "film": {"formula": "TaN", "space_group": "Fm-3m", "lattice_lengths_A": [4.389, 4.389, 4.389], "face": "(100)", "cells_in_the_ending": 1, "outer_planes_before_relaxing": "TaN, TaN at 2.2 Å", "note": "The lattice lengths are the unstrained crystal's, and the bare levels the strained film's.", "bare_work_function_eV": 3.07}, "fit": "12 cells of TaN(100) on 3 of RbSmSe₂(10-14), with [011] along [20-2-1], in 120.1 Å² and 216 atoms; the film is strained by +3.7% and +0.2% in the plane and −0.5% along its normal", "values": {"electron_barrier_eV": 0.37, "hole_barrier_eV": 2.14, "work_of_separation_J_per_m2": 1.07, "shortest_distance_across_A": 2.43, "interface_dipole_eV": 0.31}, "standard_errors": {}, "definitions": {"electron_barrier_eV": "The substrate's conduction edge less the Fermi level.", "hole_barrier_eV": "The Fermi level less the substrate's valence edge.", "work_of_separation_J_per_m2": "The energy to part the interface into two relaxed slabs, with the film still strained.", "shortest_distance_across_A": "The shortest distance between an atom of the substrate and one of the film.", "interface_dipole_eV": "How far joining raises the film's levels against the substrate's, from where a common vacuum level puts them."}, "search": ["the learned potential PET-MAD, with D3's dispersion, relaxed 32 placings, and has a work of separation of 0.98 J/m² for this one", "RbSmSe₂ ends, before relaxing and in one cell of its face, in RbSmSe, Se at 0.4 Å", "TaN ends, before relaxing and in one cell of its face, in TaN, TaN at 2.2 Å", "the potential has no spin, and was given Y in place of Sm"], "other_endings": [], "bonding": "shortest distance across 2.43 Å (N–Sm, the film's atom first); contacts within 1.17 times their covalent radii and 0.7 Å of both atoms' shortest: N–Sm 2.5 per nm² at 2.43–2.51 Å, Ta–Se 5.8 per nm² at 2.74–3.21 Å, N–Rb 5.0 per nm² at 3.11–3.36 Å, Ta–Rb 3.3 per nm² at 3.25–3.56 Å", "structure": {"cell_A": [[0.0, 9.331, 0.0], [-12.867, 0.0, 0.0], [0.0, 0.0, 43.2]], "symbols": "Se Rb Sm Se Se Rb Sm Se Se Rb Sm Se Se Rb Sm Se Se Rb Sm Se Se Rb Sm Se Se Rb Sm Se Se Rb Sm Se Se Rb Sm Se Se Rb Sm Se Se Rb Sm Se Se Rb Sm Se Se Rb Sm Se Se Rb Sm Se Se Rb Sm Se Se Rb Sm Se Se Rb Sm Se Se Rb Sm Se Ta N Ta N Ta N Ta N Ta N Ta N Ta N Ta N Ta N Ta N Ta N Ta N Ta N Ta N Ta N Ta N Ta N Ta N Ta N Ta N Ta N Ta N Ta N Ta N Ta N Ta N Ta N Ta N Ta N Ta N Ta N Ta N Ta N Ta N Ta N Ta N Ta N Ta N Ta N Ta N Ta N Ta N Ta N Ta N Ta N Ta N Ta N Ta N Ta N Ta N Ta N Ta N Ta N Ta N Ta N Ta N Ta N Ta N Ta N Ta N Ta N Ta N Ta N Ta N Ta N Ta N Ta N Ta N Ta N Ta N Ta N Ta N", "substrate_atoms": 72, "positions_from_the_learned_potential_A": [[-4.29, 2.34, 6.84], [-6.43, 8.87, 6.87], [-6.43, 4.13, 7.31], [-8.58, 6.13, 7.28], [-6.43, 4.21, 10.06], [-8.58, 1.47, 10.13], [-8.58, 6.2, 10.15], [-6.44, 8.13, 10.37], [-4.29, 6.08, 13.05], [-6.43, 3.42, 13.25], [-6.43, 8.08, 13.25], [-8.58, 0.76, 13.46], [-6.43, 8.05, 16.2], [-8.58, 5.39, 16.4], [-8.58, 0.72, 16.4], [-6.43, 2.73, 16.61], [-4.29, 0.67, 19.24], [-6.41, 7.26, 19.4], [-6.41, 2.66, 19.46], [-8.56, 4.57, 19.79], [-6.3, 2.52, 22.45], [-8.51, 9.17, 22.35], [-8.37, 4.51, 22.72], [-6.29, 6.46, 22.58], [-12.87, 2.34, 6.84], [-2.14, 8.87, 6.87], [-2.15, 4.13, 7.31], [-4.29, 6.13, 7.28], [-2.15, 4.21, 10.06], [-4.29, 1.47, 10.13], [-4.29, 6.2, 10.15], [-2.15, 8.13, 10.37], [-0.0, 6.08, 13.05], [-2.14, 3.42, 13.25], [-2.14, 8.08, 13.25], [-4.29, 0.76, 13.46], [-2.14, 8.05, 16.2], [-4.29, 5.39, 16.4], [-4.29, 0.72, 16.4], [-2.14, 2.73, 16.61], [-12.86, 0.69, 19.26], [-2.15, 7.26, 19.39], [-2.16, 2.65, 19.45], [-4.28, 4.56, 19.66], [-2.25, 2.5, 22.43], [-4.28, 9.14, 22.36], [-4.27, 4.53, 22.6], [-2.25, 6.49, 22.57], [-8.58, 2.34, 6.84], [-10.72, 8.87, 6.87], [-10.72, 4.13, 7.31], [-0.0, 6.13, 7.28], [-10.72, 4.21, 10.06], [-0.0, 1.47, 10.13], [-0.0, 6.2, 10.15], [-10.72, 8.13, 10.37], [-8.58, 6.08, 13.05], [-10.72, 3.42, 13.25], [-10.72, 8.08, 13.25], [-12.87, 0.76, 13.46], [-10.72, 8.05, 16.2], [-12.87, 5.39, 16.4], [-12.87, 0.72, 16.4], [-10.72, 2.73, 16.61], [-8.58, 0.69, 19.27], [-10.72, 7.24, 19.5], [-10.73, 2.68, 19.52], [-0.02, 4.57, 19.78], [-10.74, 2.62, 22.58], [-0.02, 9.15, 22.36], [-0.23, 4.5, 22.72], [-10.73, 6.34, 22.87], [-4.58, 7.57, 36.03], [-6.17, 6.02, 36.36], [-5.96, 6.01, 34.1], [-4.34, 7.57, 33.93], [-4.58, 7.58, 31.77], [-6.21, 6.02, 31.88], [-5.82, 5.95, 29.74], [-4.31, 7.63, 29.57], [-4.36, 7.44, 27.33], [-6.03, 6.07, 27.55], [-5.95, 6.16, 25.25], [-4.27, 7.68, 25.17], [-1.36, 7.57, 36.03], [-2.96, 6.02, 36.36], [-2.74, 6.01, 34.1], [-1.12, 7.57, 33.93], [-1.36, 7.58, 31.77], [-2.99, 6.02, 31.88], [-2.66, 6.13, 29.7], [-0.89, 7.56, 29.64], [-1.27, 7.58, 27.47], [-2.82, 5.96, 27.48], [-2.58, 6.26, 25.24], [-0.92, 7.64, 25.27], [-11.01, 7.57, 36.03], [-12.61, 6.02, 36.36], [-12.39, 6.01, 34.1], [-10.77, 7.57, 33.93], [-11.01, 7.58, 31.77], [-12.64, 6.02, 31.88], [-12.23, 5.95, 29.69], [-10.79, 7.72, 29.68], [-10.73, 7.38, 27.57], [-12.52, 6.05, 27.53], [-12.07, 6.05, 25.39], [-10.75, 7.77, 25.48], [-7.8, 7.57, 36.03], [-9.39, 6.02, 36.36], [-9.18, 6.01, 34.1], [-7.55, 7.57, 33.93], [-7.8, 7.58, 31.77], [-9.43, 6.02, 31.88], [-9.1, 6.16, 29.69], [-7.32, 7.57, 29.65], [-7.66, 7.63, 27.49], [-9.05, 5.88, 27.52], [-9.27, 6.16, 25.4], [-7.53, 7.62, 25.25], [-4.58, 1.35, 36.03], [-6.17, 9.13, 36.36], [-5.96, 9.13, 34.1], [-4.34, 1.35, 33.93], [-4.58, 1.36, 31.77], [-6.21, 9.13, 31.88], [-5.87, 9.22, 29.74], [-4.21, 1.35, 29.55], [-4.33, 1.49, 27.31], [-5.88, 9.14, 27.56], [-5.91, 9.17, 25.48], [-4.27, 1.29, 25.1], [-1.36, 1.35, 36.03], [-2.96, 9.13, 36.36], [-2.74, 9.13, 34.1], [-1.12, 1.35, 33.93], [-1.36, 1.36, 31.77], [-2.99, 9.13, 31.88], [-2.58, 9.1, 29.68], [-1.11, 1.51, 29.59], [-1.25, 1.34, 27.4], [-2.94, 9.13, 27.53], [-2.57, 9.15, 25.47], [-0.96, 1.36, 25.15], [-11.01, 1.35, 36.03], [-12.61, 9.13, 36.36], [-12.39, 9.13, 34.1], [-10.77, 1.35, 33.93], [-11.01, 1.36, 31.77], [-12.64, 9.13, 31.88], [-12.4, 9.29, 29.74], [-10.64, 1.36, 29.66], [-10.83, 1.53, 27.51], [-12.36, 9.12, 27.62], [-12.37, 9.22, 25.61], [-10.69, 1.2, 25.31], [-7.8, 1.35, 36.03], [-9.39, 9.13, 36.36], [-9.18, 9.13, 34.1], [-7.55, 1.35, 33.93], [-7.8, 1.36, 31.77], [-9.43, 9.13, 31.88], [-8.98, 9.11, 29.72], [-7.41, 1.43, 29.6], [-7.6, 1.29, 27.42], [-9.4, 9.17, 27.62], [-9.0, 9.13, 25.59], [-7.53, 1.3, 25.14], [-4.58, 4.46, 36.03], [-6.17, 2.91, 36.36], [-5.96, 2.9, 34.1], [-4.34, 4.46, 33.93], [-4.58, 4.47, 31.77], [-6.21, 2.91, 31.88], [-5.78, 2.96, 29.75], [-4.2, 4.53, 29.5], [-4.47, 4.48, 27.14], [-5.99, 2.86, 27.53], [-5.96, 2.78, 25.23], [-4.26, 4.47, 24.97], [-1.36, 4.46, 36.03], [-2.96, 2.91, 36.36], [-2.74, 2.9, 34.1], [-1.12, 4.46, 33.93], [-1.36, 4.47, 31.77], [-2.99, 2.91, 31.88], [-2.73, 2.98, 29.72], [-1.09, 4.51, 29.54], [-1.19, 4.56, 27.21], [-2.75, 3.02, 27.45], [-2.6, 2.7, 25.21], [-0.93, 4.48, 25.08], [-11.01, 4.46, 36.03], [-12.61, 2.91, 36.36], [-12.39, 2.9, 34.1], [-10.77, 4.46, 33.93], [-11.01, 4.47, 31.77], [-12.64, 2.91, 31.88], [-12.26, 2.97, 29.68], [-10.53, 4.47, 29.66], [-10.88, 4.46, 27.5], [-12.61, 2.98, 27.5], [-12.1, 2.84, 25.4], [-10.61, 4.42, 25.34], [-7.8, 4.46, 36.03], [-9.39, 2.91, 36.36], [-9.18, 2.9, 34.1], [-7.55, 4.46, 33.93], [-7.8, 4.47, 31.77], [-9.43, 2.91, 31.88], [-9.04, 2.89, 29.74], [-7.49, 4.49, 29.56], [-7.42, 4.45, 27.23], [-9.09, 2.99, 27.55], [-9.21, 2.73, 25.42], [-7.61, 4.46, 25.08]], "relaxed_positions_A": [[-4.29, 2.34, 6.84], [-6.43, 8.87, 6.87], [-6.43, 4.13, 7.31], [-8.58, 6.13, 7.28], [-6.43, 4.21, 10.06], [-8.58, 1.47, 10.13], [-8.58, 6.2, 10.15], [-6.44, 8.13, 10.37], [-4.29, 6.08, 13.05], [-6.43, 3.42, 13.25], [-6.43, 8.08, 13.25], [-8.58, 0.76, 13.46], [-6.43, 8.05, 16.2], [-8.58, 5.39, 16.4], [-8.58, 0.72, 16.4], [-6.43, 2.73, 16.61], [-4.29, 0.67, 19.31], [-6.42, 7.31, 19.47], [-6.41, 2.7, 19.53], [-8.55, 4.66, 19.81], [-6.29, 2.59, 22.54], [-8.58, 9.29, 22.47], [-8.39, 4.61, 22.81], [-6.33, 6.64, 22.7], [-12.87, 2.34, 6.84], [-2.14, 8.87, 6.87], [-2.15, 4.13, 7.31], [-4.29, 6.13, 7.28], [-2.15, 4.21, 10.06], [-4.29, 1.47, 10.13], [-4.29, 6.2, 10.15], [-2.15, 8.13, 10.37], [0.0, 6.08, 13.05], [-2.14, 3.42, 13.25], [-2.14, 8.08, 13.25], [-4.29, 0.76, 13.46], [-2.14, 8.05, 16.2], [-4.29, 5.39, 16.4], [-4.29, 0.72, 16.4], [-2.14, 2.73, 16.61], [-12.87, 0.68, 19.31], [-2.16, 7.31, 19.47], [-2.16, 2.7, 19.52], [-4.28, 4.66, 19.71], [-2.25, 2.55, 22.54], [-4.29, 9.27, 22.52], [-4.27, 4.65, 22.76], [-2.23, 6.64, 22.71], [-8.58, 2.34, 6.84], [-10.72, 8.87, 6.87], [-10.72, 4.13, 7.31], [-0.0, 6.13, 7.28], [-10.72, 4.21, 10.06], [-0.0, 1.47, 10.13], [-0.0, 6.2, 10.15], [-10.72, 8.13, 10.37], [-8.58, 6.08, 13.05], [-10.72, 3.42, 13.25], [-10.72, 8.08, 13.25], [-12.87, 0.76, 13.46], [-10.72, 8.05, 16.2], [-12.87, 5.39, 16.4], [-12.87, 0.72, 16.4], [-10.72, 2.73, 16.61], [-8.58, 0.69, 19.32], [-10.72, 7.3, 19.57], [-10.73, 2.72, 19.59], [-0.04, 4.67, 19.78], [-10.78, 2.67, 22.57], [-0.02, 9.27, 22.46], [-0.2, 4.58, 22.79], [-10.75, 6.45, 22.96], [-4.61, 7.64, 36.15], [-6.2, 6.08, 36.48], [-5.99, 6.08, 34.22], [-4.37, 7.64, 34.05], [-4.61, 7.64, 31.89], [-6.24, 6.09, 31.99], [-5.76, 6.13, 29.89], [-4.17, 7.66, 29.71], [-4.1, 7.6, 27.52], [-5.73, 6.12, 27.63], [-6.11, 6.25, 25.4], [-4.3, 7.7, 25.45], [-1.39, 7.64, 36.15], [-2.99, 6.08, 36.48], [-2.77, 6.08, 34.22], [-1.15, 7.64, 34.05], [-1.39, 7.64, 31.89], [-3.02, 6.09, 31.99], [-2.6, 6.05, 29.87], [-1.05, 7.65, 29.71], [-1.26, 7.62, 27.52], [-2.8, 5.96, 27.64], [-2.5, 6.29, 25.41], [-0.89, 7.74, 25.32], [-11.04, 7.64, 36.15], [-12.64, 6.08, 36.48], [-12.42, 6.08, 34.22], [-10.8, 7.64, 34.05], [-11.04, 7.64, 31.89], [-12.67, 6.09, 31.99], [-12.23, 6.11, 29.83], [-10.58, 7.65, 29.76], [-10.71, 7.48, 27.62], [-12.49, 6.09, 27.66], [-12.09, 6.18, 25.53], [-10.67, 7.88, 25.5], [-7.83, 7.64, 36.15], [-9.42, 6.08, 36.48], [-9.21, 6.08, 34.22], [-7.58, 7.64, 34.05], [-7.83, 7.64, 31.89], [-9.46, 6.09, 31.99], [-8.97, 6.07, 29.91], [-7.43, 7.68, 29.71], [-7.44, 7.57, 27.52], [-9.04, 6.0, 27.66], [-9.39, 6.22, 25.51], [-7.72, 7.69, 25.28], [-4.61, 1.42, 36.15], [-6.2, 9.19, 36.48], [-5.99, 9.19, 34.22], [-4.37, 1.42, 34.05], [-4.61, 1.42, 31.89], [-6.24, 9.2, 31.99], [-5.77, 9.2, 29.9], [-4.23, 1.49, 29.68], [-4.37, 1.61, 27.46], [-5.78, 9.2, 27.66], [-6.05, 9.13, 25.61], [-4.27, 1.32, 25.3], [-1.39, 1.42, 36.15], [-2.99, 9.19, 36.48], [-2.77, 9.19, 34.22], [-1.15, 1.42, 34.05], [-1.39, 1.42, 31.89], [-3.02, 9.2, 31.99], [-2.59, 9.27, 29.88], [-0.98, 1.44, 29.67], [-1.16, 1.46, 27.46], [-2.79, 9.31, 27.68], [-2.48, 9.39, 25.58], [-0.79, 1.44, 25.23], [-11.04, 1.42, 36.15], [-12.64, 9.19, 36.48], [-12.42, 9.19, 34.22], [-10.8, 1.42, 34.05], [-11.04, 1.42, 31.89], [-12.67, 9.2, 31.99], [-12.22, 9.16, 29.9], [-10.69, 1.49, 29.74], [-10.78, 1.54, 27.58], [-12.35, 9.18, 27.69], [-12.24, 9.21, 25.68], [-10.62, 1.31, 25.33], [-7.83, 1.42, 36.15], [-9.42, 9.19, 36.48], [-9.21, 9.19, 34.22], [-7.58, 1.42, 34.05], [-7.83, 1.42, 31.89], [-9.46, 9.2, 31.99], [-9.01, 9.29, 29.9], [-7.36, 1.44, 29.7], [-7.52, 1.35, 27.53], [-9.2, 9.14, 27.72], [-9.01, 9.32, 25.69], [-7.44, 1.42, 25.22], [-4.61, 4.53, 36.15], [-6.2, 2.97, 36.48], [-5.99, 2.97, 34.22], [-4.37, 4.53, 34.05], [-4.61, 4.53, 31.89], [-6.24, 2.98, 31.99], [-5.81, 3.05, 29.89], [-4.22, 4.54, 29.62], [-4.42, 4.41, 27.31], [-6.06, 2.98, 27.65], [-5.82, 2.88, 25.41], [-4.24, 4.57, 25.19], [-1.39, 4.53, 36.15], [-2.99, 2.97, 36.48], [-2.77, 2.97, 34.22], [-1.15, 4.53, 34.05], [-1.39, 4.53, 31.89], [-3.02, 2.98, 31.99], [-2.56, 3.0, 29.88], [-1.01, 4.58, 29.62], [-1.22, 4.62, 27.31], [-2.7, 3.03, 27.61], [-2.47, 2.84, 25.35], [-0.83, 4.55, 25.19], [-11.04, 4.53, 36.15], [-12.64, 2.97, 36.48], [-12.42, 2.97, 34.22], [-10.8, 4.53, 34.05], [-11.04, 4.53, 31.89], [-12.67, 2.98, 31.99], [-12.31, 3.05, 29.85], [-10.62, 4.52, 29.76], [-10.83, 4.5, 27.62], [-12.51, 3.04, 27.62], [-12.0, 2.89, 25.53], [-10.59, 4.47, 25.42], [-7.83, 4.53, 36.15], [-9.42, 2.97, 36.48], [-9.21, 2.97, 34.22], [-7.58, 4.53, 34.05], [-7.83, 4.53, 31.89], [-9.46, 2.98, 31.99], [-8.94, 2.98, 29.9], [-7.39, 4.58, 29.64], [-7.4, 4.65, 27.38], [-9.02, 3.06, 27.65], [-9.07, 2.83, 25.6], [-7.63, 4.53, 25.21]], "largest_force_eV_per_A": 0.072}, "run_times": ["structure search with the learned potential PET-MAD and D3 (216 atoms): 404 s on 16 vCPUs (AMD EPYC).", "r²SCAN+rVV10 potentials and edges of a bulk crystal in our DFT code (4 atoms): 5 s on 16 vCPUs (AMD EPYC).", "HSE06 band edges of a bulk crystal in our DFT code (4 atoms): 21 s on 16 vCPUs (AMD EPYC).", "r²SCAN+rVV10 relaxation of a slab in our DFT code, 4 runs (72 to 216 atoms): 130 to 2,204 s each on 16 vCPUs (AMD EPYC, Intel Xeon).", "r²SCAN+rVV10 single point of a slab in our DFT code (216 atoms): 453 s on 60 vCPUs (AMD EPYC).", "r²SCAN+rVV10 single point of a slab in our DFT code, 2 runs (72 to 144 atoms): 149 to 323 s each on 16 vCPUs (AMD EPYC, Intel Xeon)."]}